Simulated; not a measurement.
{"material": "Immm RbO(001) on P-4m2 InGaAs₂(100) [zincblende (110)]", "family": "junctions of semiconductors and insulators", "design": {"substrate": "InGaAs2", "film": "RbO", "fit": 1}, "method": "One abrupt interface between two stoichiometric slabs in vacuum, at 0 K, with the film strained to the substrate. Indices are on the axes of each space group's standard setting. Each crystal was relaxed beforehand in r²SCAN+rVV10 in VASP. The learned potential PET-MAD ranked its faces and endings, and with D3 chose the arrangement, and but for magnetic metals and some other magnets set the film's thinning and inner displacements and each slab's far face, which DFT holds as they are. r²SCAN+rVV10 in our DFT code (PAW, 480 eV, dipole correction) relaxed up to 6 Å on each side of the interface, and the same atoms of each slab alone, for up to three pairs of endings. The values are those of the pair with the highest work of separation less the cost of its two cuts, which is the potential's less what the bare slabs gain in DFT. Band edges are those of the unstrained bulk crystals in HSE06, plus any spin–orbit shift from r²SCAN in VASP, lined up by the atoms' potentials in each slab's middle, and followed to the interface along any field there.", "check_against_measurements": {"summary": "The valence offsets were compared with published measurements on 103 pairs, whatever face was measured, and the conduction offsets on 40, many of them derived from measured gaps. They were 0.91 and 0.93 eV off (root mean square). Half of the valence offsets were within 0.38 eV, but 19 missed by over 1 eV, and the worst by 3.9 eV. Sorted afterwards, those with a face that is said to be made neutral by a partly filled plane, or with a warning of a field, did no better than predicting no change, and those with a gap of over 6 eV were about 1.2 eV off. The work and the dipole are unchecked. About a fifth of the library was added after this comparison: most of its magnets, ordered alloys and semimetals, every crystal of over 24 atoms, and those with Pr, Nd or a noble gas.", "properties": {"valence offset": {"bar": "missed, with a mean error in a change of 0.92 eV, against a bar of 0.35 and 1.76 for predicting no change", "least_change_taken_as_resolved": "0.95 eV"}, "conduction offset": {"bar": "missed, with a mean error in a change of 0.70 eV, against a bar of 0.35 and 1.42 for predicting no change", "least_change_taken_as_resolved": "0.95 eV"}}}, "known_limit": "Our DFT code often warns that a k-mesh, which is shifted off Γ, lacks the crystal's symmetry. For 107 bulk crystals with that warning, the HSE06 gaps were within 0.1 eV of VASP's. Its effect on the slabs is untested.", "warnings": ["Under this face, InGaAs₂'s ordered cell has planes with unlike shares of In and Ga, where a random alloy's are alike. So its bare levels and the values belong to this ordering and ending, and needn't be the alloy's.", "InGaAs₂ is a small ordered cell, which stands for a crystal whose mixed atoms are usually disordered. Its gap and band edges may differ from a random one's by a few tenths of an eV.", "Nothing tests how far the two crystals would react in time, or whether this interface could be grown. Other faces, endings or oxygen contents can give very different values."], "caution": "Some of these results are doubtful; see the notes after them.", "substrate": {"formula": "InGaAs2", "space_group": "P-4m2", "lattice_lengths_A": [4.129, 4.129, 5.929], "face": "(100)", "cells_in_the_ending": 1, "outer_planes_before_relaxing": "GaAs, InAs at 2.1 Å", "on_the_relaxed_bare_face": "each element's outermost atom lies at a depth of 0.0 Å for As, 0.8 Å for Ga and 2.2 Å for In", "hse06_gap_eV": 0.56, "r2scan_rvv10_gap_without_spin_orbit_coupling_eV": 0.33, "spin_orbit_coupling_included": true, "bare_ionisation_energy_eV": 5.18, "bare_electron_affinity_eV": 4.62}, "film": {"formula": "RbO", "space_group": "Immm", "lattice_lengths_A": [4.14, 5.951, 7.025], "face": "(001)", "cells_in_the_ending": 1, "outer_planes_before_relaxing": "Rb, O₂ at 1.7 Å (the cut goes through a plane of Rb₂, and leaves it partly filled, with Rb)", "on_the_relaxed_bare_face": "each element's outermost atom lies at a depth of 0.0 Å for Rb and 1.5 Å for O", "note": "The lattice lengths are the unstrained crystal's, and the bare levels the strained film's.", "hse06_gap_eV": 3.5, "r2scan_rvv10_gap_without_spin_orbit_coupling_eV": 2.21, "spin_orbit_coupling_included": true, "bare_ionisation_energy_eV": 2.18, "bare_electron_affinity_eV": -1.32}, "fit": "1 cell of RbO(001) on 1 of InGaAs₂(100), with [100] along [010], in 24.5 Å² and 48 atoms; the film is strained by −0.3% and −0.4% in the plane and +0.2% along its normal", "values": {"valence_offset_eV": 0.09, "conduction_offset_eV": 3.03, "work_of_separation_J_per_m2": 0.41, "shortest_distance_across_A": 3.59, "interface_dipole_eV": -2.91, "alignment": "between types I and II, as the two valence edges are nearly level"}, "standard_errors": {"valence_offset_eV": 0.2, "conduction_offset_eV": 0.2, "interface_dipole_eV": 0.2}, "definitions": {"valence_offset_eV": "The film's valence edge less the substrate's.", "conduction_offset_eV": "The film's conduction edge less the substrate's.", "work_of_separation_J_per_m2": "The energy to part the interface into two relaxed slabs, with the film still strained.", "shortest_distance_across_A": "The shortest distance between an atom of the substrate and one of the film.", "interface_dipole_eV": "How far joining raises the film's levels against the substrate's, from where a common vacuum level puts them.", "standard_errors": "Rough allowances for tied endings, a field in a slab, charge in r²SCAN's bands or a semimetal's gap on the k-mesh. They aren't statistical, and leave out the method's own error."}, "search": ["the learned potential PET-MAD, with D3's dispersion, relaxed 32 placings of 2 pairs of endings, and has a work of separation of 0.59 J/m² for this one", "InGaAs₂ ends, before relaxing and in one cell of its face, in GaAs, InAs at 2.1 Å", "RbO ends, before relaxing and in one cell of its face, in Rb, O₂ at 1.7 Å (the cut goes through a plane of Rb₂, and leaves it partly filled, with Rb)", "InGaAs₂'s indices are on its ordered cell's axes, and its (100) is the (110) face of its parent zincblende"], "other_endings": ["in the same DFT with InGaAs₂ ending in InAs, GaAs at 2.1 Å, which ranks 0.08 J/m² behind: valence offset +0.42 eV, conduction offset +3.36 eV, dipole −2.37 eV and work of separation 0.33 J/m², with a bare ionisation energy of 4.96 eV for InGaAs₂ and Rb–As nearest across (its joined cell's furthest atom, of In, moved 0.64 Å; less sure, for a field in a slab, charge in r²SCAN's own bands and states deep in a bare slab's gap)"], "bonding": "shortest distance across 3.59 Å (Rb–As, the film's atom first); contacts within 1.17 times their covalent radii and 0.7 Å of both atoms' shortest: Rb–As 8.2 per nm² at 3.59–3.68 Å", "structure": {"cell_A": [[4.129, 0.0, 0.0], [0.0, 5.929, 0.0], [0.0, 0.0, 60.48]], "symbols": "In As Ga As In As Ga As In As Ga As In As Ga As In As Ga As In As Ga As Rb O O Rb Rb O O Rb Rb O O Rb Rb O O Rb Rb O O Rb Rb O O Rb", "substrate_atoms": 24, "positions_from_the_learned_potential_A": [[4.12, 5.51, 7.92], [2.06, 4.1, 7.28], [2.07, 2.98, 9.48], [0.0, 1.6, 9.53], [0.0, 5.92, 11.62], [2.06, 4.31, 11.59], [2.06, 2.96, 13.67], [0.0, 1.6, 13.67], [0.0, 0.0, 15.73], [2.06, 4.33, 15.73], [2.06, 2.96, 17.8], [0.0, 1.6, 17.8], [0.0, 0.0, 19.86], [2.06, 4.33, 19.86], [2.06, 2.96, 21.92], [0.0, 1.6, 21.92], [0.0, 0.0, 23.99], [2.06, 4.33, 23.99], [2.07, 2.95, 26.01], [0.0, 1.58, 26.1], [0.0, 0.04, 28.23], [2.07, 4.34, 28.08], [2.06, 2.55, 29.69], [4.12, 1.49, 30.5], [2.12, 1.45, 53.2], [0.06, 2.22, 51.62], [0.06, 0.71, 51.62], [2.13, 1.46, 49.89], [0.07, 4.43, 49.99], [2.13, 5.18, 48.18], [2.13, 3.67, 48.18], [0.07, 4.43, 46.47], [2.13, 1.46, 46.41], [0.07, 2.22, 44.68], [0.07, 0.71, 44.68], [2.13, 1.46, 42.95], [0.07, 4.43, 42.89], [2.13, 5.18, 41.16], [2.13, 3.68, 41.16], [0.07, 4.43, 39.43], [2.13, 1.46, 39.37], [0.06, 2.21, 37.7], [0.06, 0.71, 37.7], [2.12, 1.47, 35.81], [0.04, 4.42, 35.96], [2.09, 5.17, 34.3], [2.09, 3.7, 34.27], [0.03, 4.48, 32.59]], "relaxed_positions_A": [[4.12, 5.51, 7.92], [2.06, 4.1, 7.28], [2.07, 2.98, 9.48], [0.0, 1.6, 9.53], [0.0, 5.92, 11.62], [2.06, 4.31, 11.59], [2.06, 2.96, 13.67], [0.0, 1.6, 13.67], [0.0, 0.0, 15.73], [2.06, 4.33, 15.73], [2.06, 2.96, 17.8], [0.0, 1.6, 17.8], [0.0, 0.0, 19.86], [2.06, 4.33, 19.86], [2.06, 2.96, 21.92], [0.0, 1.6, 21.92], [0.0, 0.0, 23.99], [2.06, 4.33, 23.99], [2.06, 2.94, 26.02], [-0.0, 1.57, 26.1], [0.0, 0.03, 28.25], [2.06, 4.33, 28.08], [2.06, 2.48, 29.64], [4.13, 1.47, 30.5], [2.11, 1.45, 53.2], [0.05, 2.21, 51.62], [0.05, 0.7, 51.62], [2.11, 1.46, 49.89], [0.05, 4.42, 49.99], [2.12, 5.17, 48.18], [2.12, 3.67, 48.18], [0.06, 4.42, 46.47], [2.12, 1.46, 46.41], [0.06, 2.21, 44.68], [0.05, 0.71, 44.68], [2.12, 1.46, 42.95], [0.06, 4.42, 42.89], [2.12, 5.17, 41.16], [2.12, 3.67, 41.16], [0.06, 4.42, 39.43], [2.12, 1.46, 39.37], [0.05, 2.2, 37.66], [0.05, 0.71, 37.66], [2.12, 1.46, 35.79], [0.04, 4.42, 35.98], [2.1, 5.16, 34.3], [2.1, 3.7, 34.27], [0.04, 4.49, 32.61]], "largest_force_eV_per_A": 0.043}, "notes_on_the_results": {"warnings": ["Alone, the slab of RbO has states deep in its gap, as a face that isn't fully reconstructed does. Its bare levels, the dipole and the work may therefore be far from a real surface's, and so may the line-up where the crystals hardly bond.", "In r²SCAN's narrower gaps the two crystals' bands overlap, so charge that passes between them may make the offsets too small."]}, "run_times": ["structure search with the learned potential PET-MAD and D3 (48 atoms): 104 s on 16 vCPUs (AMD EPYC).", "r²SCAN+rVV10 potentials and edges of a bulk crystal in our DFT code, 2 runs (4 atoms): 5 to 6 s each on 16 vCPUs (AMD EPYC).", "HSE06 band edges of a bulk crystal in our DFT code, 2 runs (4 atoms): 6 to 7 s each on 16 vCPUs (AMD EPYC).", "r²SCAN+rVV10 relaxation of a slab in our DFT code, 3 runs (24 to 48 atoms): 264 to 1,195 s each on 16 vCPUs (Intel Xeon).", "r²SCAN+rVV10 single point of a slab in our DFT code, 3 runs (24 to 48 atoms): 68 to 541 s each on 16 vCPUs (AMD EPYC, Intel Xeon).", "r²SCAN+rVV10 relaxation of a slab in our DFT code, 2 runs (24 atoms): 19 to 53 s each on 16 vCPUs (AMD EPYC, Intel Xeon).", "r²SCAN+rVV10 single point of a slab in our DFT code, 2 runs (24 atoms): 18 to 23 s each on 16 vCPUs (AMD EPYC)."]}